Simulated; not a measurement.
{"title": "A molecule breaks one of a surface atom's bonds (the etchant: HF; the proton's relay: none; the surface: Si(111), with one Cl on each top Si atom; the site: 1; the bond: to *Si (a back bond); the atom's end groups: Cl₃; the atom's bonds to the solid: 1; the earlier steps: 2 × Cl₂)", "sort": "a molecule breaks one of a surface atom's bonds", "series": [{"series": "A molecule breaks one of a surface atom's bonds (the proton's relay: none; the surface: Si(111), with one Cl on each top Si atom; the site: 1; the bond: to *Si (a back bond); the atom's end groups: Cl₃; the atom's bonds to the solid: 1; the earlier steps: 2 × Cl₂)", "what_changes": "the etchant", "here": "HF"}, {"series": "A molecule breaks one of a surface atom's bonds (the etchant: HF; the proton's relay: none; the atom's end groups: Cl₃; the atom's bonds to the solid: 1; the earlier steps: 2 × Cl₂; the kind of bond: one to the solid)", "what_changes": "the surface and its site", "here": "Si(111), with one Cl on each top Si atom; site 1; (*Si)SiCl₃; bond to *Si (a back bond)"}, {"series": "A molecule breaks one of a surface atom's bonds (the etchant: HF; the proton's relay: none; the surface: Si(111), with one Cl on each top Si atom; the site: 1; the atom's end groups at first: Cl; the kind of bond: one to the solid; the earlier steps' gas: Cl₂)", "what_changes": "the number of earlier steps on that atom", "here": "2, (*Si)SiCl₃, bond to *Si (a back bond)"}], "method": "The structures were to be converged with r²SCAN+rVV10 on a slab, in VASP 6.6.1, after any search for them with a learned potential.", "no_result": "The step wasn't searched, since the product of the earlier step (*Si)₃SiCl + Cl₂(g) → (*Si)₂SiCl₂ + *SiCl rearranged as it relaxed. ", "run_times": ["search for the lowest product with the learned potential PET-MAD and D3(BJ), 2 runs (74 atoms): 162 to 206 s each on 16 vCPUs (AMD EPYC).", "r²SCAN+rVV10 relaxation in VASP, with the learned potential PET-MAD choosing the steps (72 atoms): 556 s on 16 vCPUs (AMD EPYC).", "r²SCAN+rVV10 single point in VASP, after a rough start in RPBE, 5 runs (72 to 74 atoms): 278 to 555 s each on 32 vCPUs (AMD EPYC, Intel Xeon).", "r²SCAN+rVV10 relaxation of a molecule in VASP, with the learned potential PET-MAD choosing the steps (2 atoms): 92 s on 8 vCPUs (AMD EPYC).", "r²SCAN+rVV10 single point of a molecule in VASP, after a rough start in RPBE (2 atoms): 130 s on 8 vCPUs (AMD EPYC).", "r²SCAN+rVV10 relaxation in VASP, with the learned potential PET-MAD choosing the steps, 4 runs (74 atoms): 327 to 717 s each on 32 vCPUs (AMD EPYC, Intel Xeon)."]}